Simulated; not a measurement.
{"formula": "Ba2CrN3", "space_group": "Cmcm", "property": "orbital make-up of the electronic states", "method": {"name": "r²SCAN, with Löwdin's projections of the states", "program": "our DFT code", "known_error": "In our tests on 61 crystals, our DFT code and VASP agreed within 0.05 eV on a centre and 1 point on a share nine times in ten, but another choice of orbitals often changes a share by 10 to 60% of itself, and typically moves a centre by 0.1 eV, or by 0.3 for an early metal's d and 0.7 for a metal's p."}, "notes": ["Our DFT code projects the states on free atoms' orbitals, made orthogonal by Löwdin's method, and our own script averages over energy, so counts and shares are approximate.", "A shell's centre is the mean energy of the middle 80% of its filled states, over all its element's atoms, and its marks are the means around their 10% and 90% points. Its count includes its share of the bonds, so a formally empty shell has one too.", "What a shell has below the lowest energy that is counted, as in the 2s bands of N, O and F, is left out, so its count can be short.", "Energies are from the Fermi level, and states are counted down to −12 eV, or −17 for Ba 5p. A shell may have gaps between its marks, so its centre is a mean and needn't be a level. Weight in a distant band can pull a mark far out, and the centre too.", "Densities of states are of both spins, and are converged to about 5%, except beside narrow peaks and in dips. Those at the Fermi level are averaged over about 0.1 eV, so beside a steep edge they take in its tail.", "The rest of the states lies in shells that aren't named, such as most elements' outer s, or in no orbital, as between the atoms. Most metals' empty p shells aren't projected on, so their neighbours' counts and shares take in part of that weight.", "The empty d shell of Ba is projected on for the shares, and not for the counts.", "The d shell of Ba is wide enough to take in part of the neighbours' states, so its weight at the Fermi level can be too high.", "These states are calculated without spin–orbit coupling, which would split Ba 5p."], "caution": "The crystal's structure or ground state is in some doubt; see the notes after the results.", "structure": {"cell": {"a": 12.16, "b": 6.368, "c": 5.757}, "sites": [["Ba", "8g", 0.1463, 0.261, 0.25], ["Cr", "4c", 0, 0.822, 0.25], ["N", "4a", 0, 0, 0], ["N", "8g", 0.1237, 0.6878, 0.25]], "relaxed_in": "r²SCAN", "starting_structure": "a guess, made by putting other elements into another crystal's structure, and relaxing or resizing it with learned potentials"}, "values": {"filled_shells": {"Ba 5p": {"electrons_per_atom": 5.9, "centre_eV": -13.87, "lower_mark_eV": -15.5, "upper_mark_eV": -12.8}, "Cr 3d": {"electrons_per_atom": 4.3, "centre_eV": -4.44, "lower_mark_eV": -5.5, "upper_mark_eV": -1.4}, "N 2p": {"electrons_per_atom": 4.3, "centre_eV": -3.82, "lower_mark_eV": -5.4, "upper_mark_eV": -2.1}}, "states_at_the_fermi_level_per_eV_per_atom": 0.31, "mean_states_per_eV_per_atom_in_ranges_from_the_fermi_level": {"−1.5 to 0 eV": 0.11, "−0.3 to 0 eV": 0.21, "0 to 0.3 eV": 0.47, "0 to 1.5 eV": 0.59}, "shares_at_the_fermi_level_percent": {"Cr 3d": 42, "Ba 5d": 30, "N 2p": 24, "the rest": 4}, "states_at_the_fermi_level_per_eV_per_atom_of_its_element": {"Ba 5d": 0.28, "Cr 3d": 0.8, "N 2p": 0.15}}, "ground_state": {"method": "r²SCAN", "program": "our DFT code", "energy_above_hull_meV_per_atom": 97, "magnetic_order": "antiferromagnetic"}, "notes_on_the_results": {"notes": ["Within 1.5 eV of the Fermi level the density of states, per eV and atom and averaged over about 0.1 eV, is highest (0.86) at +1.45 eV. Unaveraged, it is under 0.002, as in a gap or a very light band, from about −1.78 to −1.33 eV.", "The remaining notes are on the crystal's structure and ground state.", "The crystal lies 97 meV per atom above another structure of this formula, one built by analogy with a form of Sr₂CrN₃, in space group P-1.", "DFT often gives a metal weak moments that the real one lacks, so this one's may not be real.", "Without a U, r²SCAN may turn an insulating nitride with moments into a metal: in our tests HSE06 opened a gap of over 0.3 eV in 12 of 40 such metals."]}, "run_times": {"this_property": ["Our DFT code, r²SCAN single point with density of states, 4 runs (12 atoms, 294 k-points, 12×12×12 k-mesh for the density of states, spin-polarised): 96 s to 5.1 min each on 16 vCPUs, summing to 15 min.", "Of these, the runs added for the analysis of the shells (methods run: r²SCAN) used 2.7 vCPU-hours.", "Of these, the runs added for the analysis of the Fermi level (methods run: r²SCAN) used 86 vCPU-minutes.", "A calculation may also rest on runs that weren't added for it."]}}